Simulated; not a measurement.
{"formula": "Rb2Li4Gd4S9", "space_group": "C2/m", "property": "Bader charges", "method": {"name": "r²SCAN, with Bader's analysis of the density", "program": "our DFT code", "known_error": "In our tests on over 100 crystals, our DFT code's and VASP's mean charges of an element differed by 0.01 e in the median, and by about 0.3 e at most, in perchlorates, where our DFT code's match a calculation with all the electrons."}, "notes": ["Sites are numbered by element in the order of the structure's list, and are given only where an element's atoms differ by 0.05 e or more.", "A Bader charge is not an oxidation state: in a salt it's usually smaller, and in an alloy it also counts how the atoms share the space.", "Our own script averages the atoms' charges, and gives any maximum of the density on a bond between two like atoms of a non-metal or metalloid to those atoms.", "The remaining notes are on the crystal's structure and ground state.", "The gap in r²SCAN is typically 20 to 30% too narrow, by our tests.", "r²SCAN can choose the wrong magnetic order, or give one to a crystal that really has none."], "structure": {"cell": {"a": 14.217, "b": 4.065, "c": 16.334, "beta": 109.57}, "sites": [["Rb", "4i", 0.0238, 0, 0.7743], ["Li", "4i", 0.2563, 0, 0.2303], ["Li", "4i", 0.4378, 0, 0.5462], ["Gd", "4i", 0.2338, 0, 0.6054], ["Gd", "4i", 0.3467, 0, 0.9484], ["S", "2a", 0, 0, 0], ["S", "4i", 0.1447, 0, 0.4256], ["S", "4i", 0.2935, 0, 0.0976], ["S", "4i", 0.3375, 0, 0.7792], ["S", "4i", 0.3871, 0, 0.3777]], "relaxed_in": "r²SCAN", "starting_structure": "a guess, made by putting other elements into another crystal's structure, and relaxing or resizing it with learned potentials"}, "values": {"mean_charges_e": {"Rb": 0.82, "Li": 0.88, "Gd": 1.93, "S": -1.43}, "charges_of_unlike_sites_e": {"S1": -1.39, "S2": -1.45, "S3": -1.39, "S4": -1.44, "S5": -1.48}, "mean_basin_volumes_Å3": {"Rb": 27.6, "Li": 3.6, "Gd": 16.9, "S": 34.2}}, "ground_state": {"method": "r²SCAN", "program": "our DFT code", "energy_above_hull_meV_per_atom": 5, "magnetic_order": "antiferromagnetic"}, "run_times": {"this_property": ["Our DFT code, r²SCAN single point with Bader charges (19 atoms, 108 k-points, spin-polarised): 85 s on 16 vCPUs (Intel Xeon)."]}}